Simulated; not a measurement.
{"formula": "Ce2EuSi2S8", "space_group": "Cc", "property": "magnetic ground state among collinear orders", "method": {"name": "r²SCAN", "program": "dft", "known_error": "On compounds of Ce, Yb and the actinides in our tests, it told rightly whether a magnet has a net moment or is an antiferromagnet in 29 of 41, and gave moments to 30 of 43 that have no magnetic order. Its competing phases and elements may have used any of our builds. Put on one zero, their energies agreed within 0.13 meV per atom in nine of ten, but about one magnetic run in fifty ended in another state."}, "notes": ["The moments are spins alone, and a site's is that within a sphere whose radius is about 0.4 of its atom's shortest bond.", "A label such as Ce1 counts that element's sites, in the structure's order.", "r²SCAN leaves the 4f electron of trivalent Ce at the Fermi level, which can make an insulator a metal. A partly filled 4f shell has several states in r²SCAN, and a calculation can end in one that is up to 0.1 eV per atom above the lowest. r²SCAN can make the volume of a compound of divalent Eu 5% too small.", "r²SCAN puts europium's filled 4f states too high, so the real gap may be much wider than r²SCAN's.", "The moment on Ce is the spin alone, without the orbital moment, which opposes the spin and is usually larger."], "caution": "Some of these results are doubtful; see the notes after them.", "values": {"magnetic_order": "ferromagnetic", "kind_of_order_is_decided_in_this_method": true, "net_moment_μB_per_formula_unit": 9.0, "magnetisation_T": 0.33, "site_moments_μB": {"Ce1": 1.03, "Ce2": 1.02, "Eu": 6.81}, "list_of_orders": [{"order": "parallel spins", "energy_meV_per_magnetic_atom": -5.4}, {"order": "spins opposed in half of the Ce1–Ce2 pairs at 4.90 Å, half of the Ce2–Eu pairs at 5.01 Å, none of the Ce1–Eu pairs at 5.22 Å, all of the Ce2–Ce2 pairs at 5.43 Å, none of the Ce1–Eu pairs at 5.43 Å and none at 5.45 Å", "energy_meV_per_magnetic_atom": -4.4}, {"order": "spins opposed in half of the Ce1–Ce2 pairs at 4.90 Å, none of the Ce2–Eu pairs at 5.01 Å, half of the Ce1–Eu pairs at 5.22 Å, none of the Ce2–Ce2 pairs at 5.43 Å, half of the Ce1–Eu pairs at 5.43 Å and half at 5.45 Å", "energy_meV_per_magnetic_atom": -3.9}, {"order": "spins opposed in all of the Ce1–Ce2 pairs at 4.90 Å, all of the Ce2–Eu pairs at 5.01 Å, all of the Ce1–Eu pairs at 5.22 Å, all of the Ce2–Ce2 pairs at 5.43 Å, none of the Ce1–Eu pairs at 5.43 Å and all at 5.45 Å", "energy_meV_per_magnetic_atom": -3.1}, {"order": "Ce opposed to Eu (spins opposed in none of the Ce1–Ce2 pairs at 4.90 Å, all of the Ce2–Eu pairs at 5.01 Å, all of the Ce1–Eu pairs at 5.22 Å, none of the Ce2–Ce2 pairs at 5.43 Å, all of the Ce1–Eu pairs at 5.43 Å and all at 5.45 Å)", "energy_meV_per_magnetic_atom": 0}]}, "structure": {"cell": {"a": 15.604, "b": 9.088, "c": 10.298, "beta": 119.71}, "sites": [["Ce", "4a", 0, 0.0628, 0], ["Ce", "4a", 0.1561, 0.4056, 0.5034], ["Eu", "4a", 0.3368, 0.0834, 0.0082], ["Si", "4a", 0.0897, 0.2556, 0.7754], ["Si", "4a", 0.4099, 0.2567, 0.7319], ["S", "4a", 0.0549, 0.1585, 0.3091], ["S", "4a", 0.0866, 0.4757, 0.7043], ["S", "4a", 0.1639, 0.1251, 0.6904], ["S", "4a", 0.1648, 0.2532, 0.014], ["S", "4a", 0.3312, 0.2581, 0.4933], ["S", "4a", 0.3324, 0.3955, 0.8039], ["S", "4a", 0.425, 0.0437, 0.8206], ["S", "4a", 0.4466, 0.331, 0.1941]], "relaxed_in": "r²SCAN", "starting_structure": "a guess, made by putting other elements into another crystal's structure, and relaxing or resizing it with learned potentials"}, "ground_state": {"method": "r²SCAN", "program": "dft", "energy_above_hull_meV_per_atom": 0}, "notes_on_the_results": {"notes": ["By their coarse meshes of k-points, the list's energies can be several meV off.", "The pairs that S bridges at over 140° are Ce–S–Ce at 5.43 Å (141°) and 5.46 Å (142°).", "This is the lowest state found from 30 collinear starts. The list's distances and energies, per Ce or Eu atom, are from rougher runs with fewer k-points, on the structure relaxed from parallel spins. With the full k-points, and relaxed only where that promised a gain, the best other state lies 1.4 meV per Ce or Eu atom higher. The list leaves out further states, from −3.7 up."]}}